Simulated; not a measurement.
{"material": "amorphous Si₈₁Y₁₉ oxide", "family": "silicate, aluminate and oxynitride glasses", "design": {"Al": 0, "Mg": 0, "Sr": 0, "La": 0, "Y": 19, "Sc": 0, "Ta": 0, "Ti": 0, "nitrogen": 0}, "nominal_atomic_percent": {"Si": 27.88, "Y": 6.54, "O": 65.58}, "method": "One small cell of this glass, which a learned potential quenched from the melt. r²SCAN in the DFT code relaxed the atoms without spin, in a cell whose volume the potential had set, and HSE06 was run on the result. A gap lies between a cell's highest filled and lowest empty levels at Γ, so tail and defect states count. The formation energy is from the elements' crystals and O₂ and N₂ molecules, with no correction. The quench is many orders of magnitude faster than any real melt's, and the glass has no hydrogen or pores, so a deposited film may be denser or lighter. This composition may crystallise or unmix when it is really melted.", "check_against_measurements": "None of these values has been checked against measurements.", "atoms_in_the_cell": {"O": 53, "Si": 22, "Y": 6}, "shows_crystalline_order": false, "formation_energy_ev_per_atom": -3.095, "r2scan_gap_ev": 4.877, "hse06_gap_ev": 6.019, "relaxation": {"converged": true, "steps": 8, "energy_change_ev": -0.12, "largest_force_left_ev_per_angstrom": 0.04}, "structure_from_the_learned_potential": {"cubic_cell_side_angstrom": 10.62, "positions_angstrom": {"O": [[1.264, 7.098, 4.647], [1.118, 1.406, 10.594], [1.096, 9.511, 9.493], [2.66, 5.67, 6.107], [9.754, 8.201, 5.357], [7.746, 6.86, 6.012], [8.743, 10.292, 1.528], [3.325, 9.279, 8.06], [10.443, 5.52, 7.331], [4.725, 8.612, 3.763], [4.209, 3.641, 5.853], [9.309, 5.212, 1.417], [3.303, 7.923, 1.458], [9.991, 0.783, 8.766], [8.826, 9.172, 8.014], [6.048, 3.332, 0.146], [0.241, 0.157, 3.066], [2.64, 5.47, 0.636], [6.279, 2.344, 2.715], [10.571, 6.357, 9.837], [1.076, 8.054, 7.242], [6.996, 2.534, 5.294], [2.153, 1.403, 4.48], [5.249, 6.088, 6.429], [2.494, 7.258, 9.481], [5.837, 8.69, 6.129], [6.799, 4.894, 2.207], [2.471, 5.194, 3.354], [4.311, 3.924, 2.028], [1.39, 9.653, 5.138], [7.416, 8.672, 4.083], [7.627, 7.233, 1.163], [4.463, 1.084, 7.365], [6.056, 0.246, 4.41], [3.863, 4.799, 8.283], [5.224, 9.755, 1.524], [9.884, 2.144, 1.656], [8.465, 1.171, 3.652], [0.538, 4.504, 5.014], [1.171, 3.383, 7.316], [7.439, 0.122, 9.629], [8.334, 5.208, 9.537], [7.853, 1.131, 7.364], [4.309, 0.525, 9.833], [6.757, 7.141, 8.285], [9.184, 3.31, 6.479], [2.065, 0.904, 8.246], [4.939, 6.588, 10.455], [8.595, 6.425, 3.552], [1.709, 3.309, 1.663], [6.784, 3.411, 7.851], [2.754, 10.03, 2.822], [0.061, 3.831, 10.309]], "Si": [[4.014, 9.122, 2.349], [8.02, 5.983, 2.076], [8.427, 7.549, 4.679], [1.752, 5.573, 4.738], [3.443, 6.887, 0.238], [0.514, 2.661, 0.802], [9.48, 0.742, 2.449], [5.887, 3.605, 1.762], [4.064, 4.997, 6.662], [6.309, 7.256, 6.75], [0.85, 0.5, 9.305], [5.966, 9.261, 4.589], [10.573, 4.132, 6.513], [6.935, 1.574, 3.992], [0.743, 8.274, 5.605], [3.61, 0.225, 8.44], [1.98, 8.518, 8.549], [7.709, 2.662, 6.731], [9.652, 5.166, 10.465], [1.655, 0.032, 3.841], [2.806, 4.456, 1.953], [8.554, 0.06, 8.423]], "Y": [[1.604, 5.121, 8.834], [7.106, 9.266, 0.717], [9.095, 7.054, 8.166], [6.121, 5.212, 9.314], [2.789, 2.157, 6.301], [5.988, 1.719, 9.143]]}}, "structure_relaxed_by_dft": {"cubic_cell_side_angstrom": 10.62, "positions_angstrom": {"O": [[1.206, 7.041, 4.644], [1.104, 1.404, 10.585], [1.093, 9.522, 9.473], [2.573, 5.608, 6.155], [9.739, 8.204, 5.394], [7.71, 6.855, 5.964], [8.767, 10.376, 1.569], [3.332, 9.284, 8.058], [10.405, 5.492, 7.263], [4.72, 8.641, 3.784], [4.219, 3.671, 5.793], [9.358, 5.245, 1.4], [3.335, 7.969, 1.451], [9.98, 0.788, 8.745], [8.821, 9.14, 8.061], [6.043, 3.319, 0.173], [0.241, 0.17, 3.116], [2.619, 5.517, 0.702], [6.296, 2.361, 2.733], [10.57, 6.345, 9.759], [1.106, 8.019, 7.244], [6.956, 2.548, 5.328], [2.168, 1.38, 4.506], [5.162, 6.153, 6.294], [2.509, 7.266, 9.475], [5.868, 8.725, 6.126], [6.852, 4.898, 2.176], [2.468, 5.152, 3.397], [4.34, 3.984, 2.045], [1.418, 9.601, 5.128], [7.423, 8.684, 4.055], [7.647, 7.245, 1.168], [4.476, 1.076, 7.377], [6.08, 0.265, 4.404], [3.889, 4.818, 8.23], [5.264, 9.799, 1.575], [9.926, 2.189, 1.701], [8.494, 1.241, 3.707], [0.506, 4.422, 4.991], [1.159, 3.376, 7.306], [7.459, 0.106, 9.661], [8.328, 5.226, 9.548], [7.812, 1.086, 7.376], [4.28, 0.513, 9.841], [6.703, 7.055, 8.219], [9.163, 3.252, 6.52], [2.064, 0.9, 8.23], [4.913, 6.541, 10.468], [8.635, 6.44, 3.542], [1.766, 3.283, 1.643], [6.76, 3.379, 7.876], [2.759, 10.056, 2.812], [0.075, 3.842, 10.302]], "Si": [[4.032, 9.161, 2.36], [8.063, 5.997, 2.064], [8.426, 7.563, 4.664], [1.696, 5.517, 4.757], [3.436, 6.895, 0.258], [0.534, 2.675, 0.794], [9.504, 0.801, 2.503], [5.907, 3.625, 1.783], [4.054, 5.01, 6.607], [6.267, 7.251, 6.685], [0.845, 0.511, 9.277], [5.981, 9.281, 4.58], [10.545, 4.075, 6.49], [6.95, 1.603, 4.017], [0.74, 8.241, 5.607], [3.608, 0.231, 8.439], [1.994, 8.529, 8.552], [7.678, 2.627, 6.765], [9.672, 5.18, 10.446], [1.667, 0.023, 3.856], [2.814, 4.469, 1.973], [8.55, 0.038, 8.435]], "Y": [[1.582, 5.159, 8.684], [7.158, 9.291, 0.807], [9.021, 6.999, 8.136], [6.089, 5.171, 9.332], [2.838, 2.165, 6.29], [5.989, 1.664, 9.205]]}}, "run_times": ["a learned potential's quench at 7 K/ps in LAMMPS, 4 melts to a run, 4 runs (398 to 401 atoms): 3,592 to 3,693 s each on 4 vCPUs (AMD EPYC).", "a learned potential's quench of 6 small cells in LAMMPS (81 atoms): 199 s on 4 vCPUs (AMD EPYC).", "r²SCAN relaxation, 6 runs (79 to 81 atoms): 30 to 96 s each on 16 vCPUs (AMD EPYC, Intel Xeon).", "r²SCAN single point, 6 runs (79 to 81 atoms): 4 to 13 s each on 16 vCPUs (AMD EPYC, Intel Xeon).", "HSE06 single point, 6 runs (79 to 81 atoms): 9 to 28 s each on 16 vCPUs (AMD EPYC, Intel Xeon)."]}